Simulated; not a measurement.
{"material": "amorphous Si₇₁Sc₂₀La₉ oxide", "family": "silicate, aluminate and oxynitride glasses", "design": {"Al": 0, "Mg": 0, "Sr": 0, "La": 9, "Y": 0, "Sc": 20, "Ta": 0, "Ti": 0, "nitrogen": 0}, "nominal_atomic_percent": {"Si": 24.87, "Sc": 7.0, "La": 3.15, "O": 64.97}, "method": "One small cell of this glass, which a learned potential quenched from the melt. r²SCAN in the DFT code relaxed the atoms without spin, in a cell whose volume the potential had set, and HSE06 was run on the result. A gap lies between a cell's highest filled and lowest empty levels at Γ, so tail and defect states count. The formation energy is from the elements' crystals and O₂ and N₂ molecules, with no correction. The quench is many orders of magnitude faster than any real melt's, and the glass has no hydrogen or pores, so a deposited film may be denser or lighter. This composition may crystallise or unmix when it is really melted.", "check_against_measurements": "None of these values has been checked against measurements.", "atoms_in_the_cell": {"La": 3, "O": 52, "Sc": 5, "Si": 20}, "shows_crystalline_order": false, "formation_energy_ev_per_atom": -3.135, "r2scan_gap_ev": 4.675, "hse06_gap_ev": 6.241, "relaxation": {"converged": true, "steps": 10, "energy_change_ev": -0.175, "largest_force_left_ev_per_angstrom": 0.014}, "structure_from_the_learned_potential": {"cubic_cell_side_angstrom": 10.522, "positions_angstrom": {"La": [[3.096, 6.422, 7.519], [8.492, 8.113, 2.339], [0.961, 0.4, 10.18]], "O": [[1.932, 6.01, 5.457], [10.235, 9.673, 1.697], [3.897, 1.106, 6.093], [1.12, 7.864, 7.29], [7.242, 0.573, 10.016], [9.822, 4.189, 0.306], [6.809, 7.489, 3.597], [9.573, 7.052, 8.62], [7.628, 6.156, 7.109], [4.05, 9.257, 7.171], [8.322, 4.467, 4.41], [9.908, 9.541, 5.497], [1.777, 8.184, 3.634], [9.921, 9.703, 8.402], [3.904, 9.506, 2.87], [10.435, 4.53, 2.846], [0.983, 8.378, 9.901], [0.621, 6.328, 1.053], [5.496, 7.414, 8.032], [8.159, 1.578, 5.428], [5.269, 2.973, 5.292], [0.035, 1.408, 6.438], [8.337, 1.783, 8.051], [7.464, 3.072, 10.292], [5.264, 0.439, 1.197], [5.712, 2.213, 8.452], [6.012, 0.588, 4.332], [7.75, 4.841, 1.778], [6.817, 9.632, 7.28], [1.789, 3.817, 1.238], [2.61, 3.991, 6.864], [7.12, 2.619, 3.096], [0.541, 0.766, 3.848], [5.239, 9.522, 9.5], [9.832, 6.673, 4.322], [2.388, 0.518, 8.321], [7.026, 8.912, 0.908], [5.198, 4.96, 7.572], [4.156, 6.968, 3.321], [3.873, 1.533, 3.336], [10.516, 1.714, 1.623], [2.456, 6.251, 9.608], [7.855, 5.584, 9.749], [9.371, 4.429, 7.852], [5.866, 5.019, 3.541], [2.257, 3.465, 4.256], [5.374, 6.605, 5.618], [2.598, 0.818, 1.33], [8.473, 0.37, 3.118], [2.791, 7.846, 1.21], [1.903, 10.083, 5.817], [0.11, 4.254, 5.437]], "Sc": [[0.779, 7.785, 5.22], [9.267, 2.942, 6.57], [4.538, 3.104, 7.122], [8.587, 10.498, 6.999], [1.821, 2.409, 2.626]], "Si": [[3.955, 0.387, 2.112], [7.444, 1.308, 4.014], [0.469, 0.247, 5.425], [5.495, 9.058, 7.973], [3.123, 8.09, 2.793], [9.829, 5.079, 4.23], [1.819, 4.374, 5.484], [8.657, 5.764, 8.326], [0.099, 8.249, 8.485], [3.015, 10.515, 6.954], [6.039, 6.219, 7.048], [4.756, 1.569, 4.739], [0.472, 4.707, 1.307], [8.216, 4.386, 0.267], [10.027, 0.493, 2.542], [7.21, 4.224, 3.204], [1.766, 7.146, 0.203], [5.568, 6.569, 3.982], [7.132, 1.947, 9.157], [6.206, 10.069, 0.184]]}}, "structure_relaxed_by_dft": {"cubic_cell_side_angstrom": 10.522, "positions_angstrom": {"La": [[3.062, 6.385, 7.568], [8.543, 7.836, 1.995], [0.962, 0.392, 10.195]], "O": [[1.918, 6.01, 5.457], [10.207, 9.602, 1.751], [3.914, 1.143, 6.113], [1.16, 7.902, 7.297], [7.233, 0.6, 10.001], [9.808, 4.134, 0.334], [6.875, 7.408, 3.367], [9.613, 7.067, 8.602], [7.633, 6.179, 7.176], [4.049, 9.292, 7.16], [8.276, 4.517, 4.409], [9.916, 9.561, 5.572], [1.784, 8.185, 3.678], [9.949, 9.721, 8.443], [3.902, 9.486, 2.847], [10.385, 4.537, 2.861], [0.975, 8.372, 9.931], [0.545, 6.306, 1.06], [5.463, 7.43, 7.995], [8.192, 1.614, 5.437], [5.261, 2.992, 5.289], [0.064, 1.424, 6.491], [8.363, 1.774, 8.072], [7.425, 3.124, 10.232], [5.301, 0.427, 1.212], [5.732, 2.219, 8.388], [6.041, 0.604, 4.371], [7.744, 4.833, 1.778], [6.82, 9.651, 7.31], [1.769, 3.814, 1.279], [2.588, 4.001, 6.858], [7.108, 2.627, 3.108], [0.511, 0.764, 3.875], [5.217, 9.549, 9.494], [9.825, 6.678, 4.332], [2.402, 0.546, 8.331], [7.052, 8.894, 0.804], [5.179, 4.999, 7.465], [4.162, 6.971, 3.344], [3.892, 1.513, 3.348], [0.03, 1.641, 1.619], [2.381, 6.187, 9.652], [7.926, 5.664, 9.838], [9.352, 4.426, 7.929], [5.82, 4.999, 3.499], [2.205, 3.448, 4.258], [5.547, 6.687, 5.53], [2.636, 0.826, 1.327], [8.463, 0.418, 3.109], [2.747, 7.797, 1.25], [1.911, 10.13, 5.821], [0.076, 4.258, 5.455]], "Sc": [[0.747, 7.759, 5.221], [9.279, 2.937, 6.617], [4.53, 3.127, 7.109], [8.591, 10.488, 7.047], [1.829, 2.378, 2.631]], "Si": [[3.978, 0.378, 2.114], [7.467, 1.327, 4.031], [0.464, 0.265, 5.453], [5.477, 9.076, 7.97], [3.114, 8.076, 2.816], [9.795, 5.086, 4.256], [1.799, 4.379, 5.477], [8.667, 5.784, 8.373], [0.137, 8.271, 8.484], [3.017, 0.025, 6.958], [6.053, 6.265, 6.999], [4.775, 1.573, 4.751], [0.438, 4.677, 1.338], [8.211, 4.378, 0.274], [10.011, 0.445, 2.567], [7.185, 4.227, 3.205], [1.718, 7.112, 0.229], [5.627, 6.578, 3.895], [7.12, 1.961, 9.134], [6.211, 10.077, 0.163]]}}, "run_times": ["a learned potential's quench at 7 K/ps in LAMMPS, 4 melts to a run, 4 runs (400 to 402 atoms): 5,274 to 5,338 s each on 4 vCPUs (AMD EPYC).", "a learned potential's quench of 6 small cells in LAMMPS (80 atoms): 245 s on 4 vCPUs (AMD EPYC).", "r²SCAN relaxation, 6 runs (80 atoms): 33 to 63 s each on 16 vCPUs (AMD EPYC, Intel Xeon).", "r²SCAN single point, 6 runs (80 atoms): 6 to 15 s each on 16 vCPUs (AMD EPYC, Intel Xeon).", "HSE06 single point, 6 runs (80 atoms): 12 to 16 s each on 16 vCPUs (AMD EPYC)."]}